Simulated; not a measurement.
{"formula": "Fr2PdI2Cl4", "space_group": "I4/mmm", "property": "effective masses", "method": {"name": "r²SCAN+rVV10 without spin–orbit coupling or phonons, as the bare bands' conductivity masses, averaged over each edge's carriers at 300 K", "program": "The DFT code and BoltzTraP2 26.3.1", "known_error": "In our tests against HSE06 with spin–orbit coupling, r²SCAN's mean masses were 8% off for the electrons of 12 semiconductors and 13% off for the holes of nine, which were mostly too light."}, "notes": ["A carrier's mass is the harmonic mean over directions.", "The distance to the next band is the least at one k-point, among the states within 0.1 eV of the edge.", "Spin–orbit coupling on its heavy atoms can change the masses markedly.", "Spin–orbit coupling splits a degenerate valence top, and can make the holes' density-of-states mass lighter.", "Coordinates of k are in the reciprocal axes of the conventional cell.", "The remaining notes are on the crystal's structure and ground state.", "Nearly all the compounds of Fr from which the hull is built are copies of like elements' compounds, so a missing competing phase is likelier than usual.", "With spin–orbit coupling a gap in r²SCAN+rVV10 is usually too narrow, so it needn't be nearer the real one than the gap without."], "caution": "The crystal's structure or ground state is in some doubt; see the notes after the results.", "values": {"electron_mass_mₑ": 0.23, "electron_masses_by_direction_mₑ": {"in the ab plane": 2.9, "along c": 0.08}, "electron_density_of_states_mass_mₑ": 0.76, "effective_density_of_conduction_states_at_300_K_per_cm3": 1.6e+19, "conduction_bottom_at": "zone-boundary point k = (0, 0, 1)", "distance_to_the_next_conduction_band_eV": 0.73, "hole_mass_mₑ": 1.5, "hole_masses_by_direction_mₑ": {"in the ab plane": 1.8, "along c": 1.2}, "hole_density_of_states_mass_mₑ": 4.9, "effective_density_of_valence_states_at_300_K_per_cm3": 2.7e+20, "valence_top_at": "Γ", "distance_to_the_next_valence_band_eV": 0.0}, "structure": {"cell": {"a": 8.172, "c": 8.862}, "sites": [["Fr", "4d", 0, 0.5, 0.25], ["Pd", "2a", 0, 0, 0], ["I", "4e", 0, 0, 0.3401], ["Cl", "8h", 0.2004, 0.2004, 0]], "relaxed_in": "r²SCAN+rVV10", "starting_structure": "a guess, made by putting other elements into another crystal's structure, with its cell estimated from like compounds, by learned potentials and a fit to DFT's volumes"}, "ground_state": {"method": "r²SCAN+rVV10", "program": "dft", "energy_above_hull_meV_per_atom": 0, "magnetic_order": "none"}, "notes_on_the_results": {"notes": ["Two bands meet at the valence top, to within 5 meV.", "The remaining notes are on the crystal's structure and ground state.", "In our tests on compounds of Rh, Ir, Pd, Pt or Au with oxygen or a halogen, so narrow a gap in r²SCAN+rVV10 was typically 45 to 65% narrower than HSE06's, which may itself be too wide."]}, "run_times": {"this_property": ["r²SCAN+rVV10 single point with band energies, 2 runs (9 atoms, 32 k-points): 29 s (bands at 1 k-point) and 45 s (bands at 27 k-points) on 4 vCPUs (Intel Xeon).", "r²SCAN+rVV10 single point with band energies, 5 runs (9 atoms, 32 k-points): from 18 s to 62 s (both of those: bands at 320 k-points) on 16 vCPUs, summing to 2.8 min.", "BoltzTraP2, band interpolation and Boltzmann transport (9 atoms, 4 bands, 652 irreducible k-points): 13 s on 4 vCPUs (AMD EPYC).", "Together these used 50 vCPU-minutes."]}}